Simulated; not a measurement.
{"series": "Wet etching by OH⁻, with 3 further water molecules: M(OH)₂–OM(OH)₂", "what_changes": "the element M", "about": "These values are gathered from the members' own records, and the series may have further members that aren't given here. A pair of members is compared in the methods that have both. The methods disagree on it if two put it in opposite orders, each by more than any stated margin, and it's otherwise too close to tell if one is within that margin. Signs are counted likewise. A percentage is null where the mean size is within the margin. Agreement between methods doesn't show that they're right.", "quantities": [{"quantity": "the free-energy barrier at 25 °C, in kJ/mol, as the largest rise from the separate reactants, their complex or an intermediate", "methods_and_checks": ["Each cluster is a free molecule, whose name gives the bond that breaks after a dash, or as atoms 1 and 2 of its SMILES, and one step's rate isn't a film's etch rate. The functionals' values are def2-TZVPD single points by PySCF 2.15.1, in SMD water unless another continuum is named, on B3LYP-D4's structures, which a learned potential proposed, and with B3LYP-D4's vibrations. Any CCSD(T) is Psi4 1.11's DLPNO, with MP2's correction to the basis limit and ωB97M-V's solvation. The separate reactants are the cluster alone, and the etchant with its waters, each at 1 mol/L but for water, which is pure. Every method's barrier is along the path whose top is the lowest found by ωB97M-V, though it may start from a minimum beside that path, and every method's highest free energy is on that same path, which needn't be the lowest by the other methods. These calculations missed their check against measurements. ωB97M-V's barriers are 13 kJ/mol (17%) off on average for molecules in water, and order 49 of 53 clearly different pairs rightly, but its differences are about as far off as the measured ones are large. Against films' etch rates it's 27 kJ/mol (30%) off for Si, Ge and their compounds, and 44 (54%) too low for metals' oxides. It orders only 24 of 35 clear pairs of films rightly, and wrongly makes nitride faster than silica in dilute HF, and Ge slower than Si in H₂O₂.", "Water's own path also runs in such a bath, so a barrier above water's doesn't mean that this etchant slows the step."], "members": [{"member": "As(OH)₂–OAs(OH)₂", "note": "Associative.", "ωB97M-V": 46.0, "PBE0-D3(BJ)": 50.9, "r²SCAN-D4": 46.2, "LC-ωPBE-D3(BJ)": 50.9, "ωB97M-V in C-PCM": 43.6}, {"member": "Sb(OH)₂–OSb(OH)₂", "note": "Associative.", "ωB97M-V": 26.1, "PBE0-D3(BJ)": 22.2, "r²SCAN-D4": 20.2, "LC-ωPBE-D3(BJ)": 28.3, "ωB97M-V in C-PCM": 29.6}], "agreement": {"margin": 4.0, "all methods": {"on_each_member's_sign": {"agree": 2, "disagree": 0}, "on_each_pair's_order": {"agree": 1, "disagree": 0}}, "PBE0-D3(BJ) against ωB97M-V": {"on_each_member's_sign": {"agree": 2, "disagree": 0}, "on_each_pair's_order": {"agree": 1, "disagree": 0}, "mean_difference": 0.5, "mean_absolute_difference_as_percent_of_the_mean_size": 12.2, "mean_absolute_difference_in_changes_between_members_as_percent_of_their_mean_size": 44.2}, "r²SCAN-D4 against ωB97M-V": {"on_each_member's_sign": {"agree": 2, "disagree": 0}, "on_each_pair's_order": {"agree": 1, "disagree": 0}, "mean_difference": -2.85, "mean_absolute_difference_as_percent_of_the_mean_size": 8.5, "mean_absolute_difference_in_changes_between_members_as_percent_of_their_mean_size": 30.7}, "LC-ωPBE-D3(BJ) against ωB97M-V": {"on_each_member's_sign": {"agree": 2, "disagree": 0}, "on_each_pair's_order": {"agree": 1, "disagree": 0}, "mean_difference": 3.55, "mean_absolute_difference_as_percent_of_the_mean_size": 9.8, "mean_absolute_difference_in_changes_between_members_as_percent_of_their_mean_size": 13.6}, "ωB97M-V in C-PCM against ωB97M-V": {"on_each_member's_sign": {"agree": 2, "disagree": 0}, "on_each_pair's_order": {"agree": 1, "disagree": 0}, "mean_difference": 0.55, "mean_absolute_difference_as_percent_of_the_mean_size": 8.2, "mean_absolute_difference_in_changes_between_members_as_percent_of_their_mean_size": 29.6}}}, {"quantity": "the path's highest free energy above the separate reactants at 25 °C, in kJ/mol", "methods_and_checks": ["Each cluster is a free molecule, whose name gives the bond that breaks after a dash, or as atoms 1 and 2 of its SMILES, and one step's rate isn't a film's etch rate. The functionals' values are def2-TZVPD single points by PySCF 2.15.1, in SMD water unless another continuum is named, on B3LYP-D4's structures, which a learned potential proposed, and with B3LYP-D4's vibrations. Any CCSD(T) is Psi4 1.11's DLPNO, with MP2's correction to the basis limit and ωB97M-V's solvation. The separate reactants are the cluster alone, and the etchant with its waters, each at 1 mol/L but for water, which is pure. Every method's barrier is along the path whose top is the lowest found by ωB97M-V, though it may start from a minimum beside that path, and every method's highest free energy is on that same path, which needn't be the lowest by the other methods. These calculations missed their check against measurements. ωB97M-V's barriers are 13 kJ/mol (17%) off on average for molecules in water, and order 49 of 53 clearly different pairs rightly, but its differences are about as far off as the measured ones are large. Against films' etch rates it's 27 kJ/mol (30%) off for Si, Ge and their compounds, and 44 (54%) too low for metals' oxides. It orders only 24 of 35 clear pairs of films rightly, and wrongly makes nitride faster than silica in dilute HF, and Ge slower than Si in H₂O₂.", "Water's own path also runs in such a bath, so a barrier above water's doesn't mean that this etchant slows the step."], "members": [{"member": "As(OH)₂–OAs(OH)₂", "ωB97M-V": 37.2, "PBE0-D3(BJ)": 36.5, "r²SCAN-D4": 27.4, "LC-ωPBE-D3(BJ)": 43.3, "ωB97M-V in C-PCM": 13.9}, {"member": "Sb(OH)₂–OSb(OH)₂", "ωB97M-V": 26.1, "PBE0-D3(BJ)": 22.2, "r²SCAN-D4": 13.6, "LC-ωPBE-D3(BJ)": 28.3, "ωB97M-V in C-PCM": 15.4}], "agreement": {"margin": 4.0, "all methods": {"on_each_member's_sign": {"agree": 2, "disagree": 0}, "on_each_pair's_order": {"agree": 0, "disagree": 0, "too_close_to_tell": 1}}, "PBE0-D3(BJ) against ωB97M-V": {"on_each_member's_sign": {"agree": 2, "disagree": 0}, "on_each_pair's_order": {"agree": 1, "disagree": 0}, "mean_difference": -2.3, "mean_absolute_difference_as_percent_of_the_mean_size": 7.3, "mean_absolute_difference_in_changes_between_members_as_percent_of_their_mean_size": 28.8}, "r²SCAN-D4 against ωB97M-V": {"on_each_member's_sign": {"agree": 2, "disagree": 0}, "on_each_pair's_order": {"agree": 1, "disagree": 0}, "mean_difference": -11.2, "mean_absolute_difference_as_percent_of_the_mean_size": 35.2, "mean_absolute_difference_in_changes_between_members_as_percent_of_their_mean_size": 24.3}, "LC-ωPBE-D3(BJ) against ωB97M-V": {"on_each_member's_sign": {"agree": 2, "disagree": 0}, "on_each_pair's_order": {"agree": 1, "disagree": 0}, "mean_difference": 4.15, "mean_absolute_difference_as_percent_of_the_mean_size": 13.1, "mean_absolute_difference_in_changes_between_members_as_percent_of_their_mean_size": 35.1}, "ωB97M-V in C-PCM against ωB97M-V": {"on_each_member's_sign": {"agree": 2, "disagree": 0}, "on_each_pair's_order": {"agree": 0, "disagree": 0, "too_close_to_tell": 1}, "mean_difference": -17.0, "mean_absolute_difference_as_percent_of_the_mean_size": 53.7, "mean_absolute_difference_in_changes_between_members_as_percent_of_their_mean_size": 113.5}}}]}